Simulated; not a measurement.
{"series": "The (100) films of CoSi2 (fluorite) with both faces ending in Si, with H on the upper face", "what_changes": "the thickness", "about": "These values are gathered from the members' own records, and the series may have further members that aren't given here. A pair of members is compared in the methods that have both. The methods disagree on it if two put it in opposite orders, each by more than any stated margin, and it's otherwise too close to tell if one is within that margin. Signs are counted likewise. A percentage is null where the mean size is within the margin. Agreement between methods doesn't show that they're right.", "quantities": [{"quantity": "the ballistic conductance per area along [011], in 1/(fΩ m²)", "methods_and_checks": ["Plane-wave DFT in VASP, for perfect, free-standing cuts through the crystal, relaxed in r²SCAN, and scaled to each other method's lattice. The cover has one atom in each repeat of the bare film, or 7.1 per nm². It's perfectly ordered, so it changes the bands but scatters nothing. Its atoms lie 3.8 Å apart, in rows that are 3.8 Å apart and run at 0° to [011] and 45° to [001]. Sizes are nominal. The ballistic conductance counts the open channels at 300 K, and isn't a resistivity. It hasn't been checked against measurements."], "members": [{"member": "0.71 nm, of Co2HSi6", "r²SCAN": 0.733, "PBEsol": 0.741, "RPBE": 0.751}, {"member": "1.24 nm, of Co4HSi10", "r²SCAN": 0.796, "PBEsol": 0.798, "RPBE": 0.788}], "agreement": {"margin": 0.02, "all methods": {"on_each_member's_sign": {"agree": 2, "disagree": 0}, "on_each_pair's_order": {"agree": 1, "disagree": 0}}, "PBEsol against r²SCAN": {"on_each_member's_sign": {"agree": 2, "disagree": 0}, "on_each_pair's_order": {"agree": 1, "disagree": 0}, "mean_difference": 0.005, "mean_absolute_difference_as_percent_of_the_mean_size": 0.7, "mean_absolute_difference_in_changes_between_members_as_percent_of_their_mean_size": 9.5}, "RPBE against r²SCAN": {"on_each_member's_sign": {"agree": 2, "disagree": 0}, "on_each_pair's_order": {"agree": 1, "disagree": 0}, "mean_difference": 0.005, "mean_absolute_difference_as_percent_of_the_mean_size": 1.7, "mean_absolute_difference_in_changes_between_members_as_percent_of_their_mean_size": 41.3}}}, {"quantity": "the ballistic conductance per area along [001], in 1/(fΩ m²)", "methods_and_checks": ["Plane-wave DFT in VASP, for perfect, free-standing cuts through the crystal, relaxed in r²SCAN, and scaled to each other method's lattice. The cover has one atom in each repeat of the bare film, or 7.1 per nm². It's perfectly ordered, so it changes the bands but scatters nothing. Its atoms lie 3.8 Å apart, in rows that are 3.8 Å apart and run at 0° to [011] and 45° to [001]. Sizes are nominal. The ballistic conductance counts the open channels at 300 K, and isn't a resistivity. It hasn't been checked against measurements."], "members": [{"member": "0.71 nm, of Co2HSi6", "r²SCAN": 0.721, "PBEsol": 0.729, "RPBE": 0.734}, {"member": "1.24 nm, of Co4HSi10", "r²SCAN": 0.769, "PBEsol": 0.768, "RPBE": 0.754}], "agreement": {"margin": 0.02, "all methods": {"on_each_member's_sign": {"agree": 2, "disagree": 0}, "on_each_pair's_order": {"agree": 0, "disagree": 0, "too_close_to_tell": 1}}, "PBEsol against r²SCAN": {"on_each_member's_sign": {"agree": 2, "disagree": 0}, "on_each_pair's_order": {"agree": 1, "disagree": 0}, "mean_difference": 0.0035, "mean_absolute_difference_as_percent_of_the_mean_size": 0.6, "mean_absolute_difference_in_changes_between_members_as_percent_of_their_mean_size": 18.8}, "RPBE against r²SCAN": {"on_each_member's_sign": {"agree": 2, "disagree": 0}, "on_each_pair's_order": {"agree": 0, "disagree": 0, "too_close_to_tell": 1}, "mean_difference": -0.001, "mean_absolute_difference_as_percent_of_the_mean_size": 1.9, "mean_absolute_difference_in_changes_between_members_as_percent_of_their_mean_size": 58.3}}}, {"quantity": "the adsorption energy over half a molecule, in eV", "methods_and_checks": ["Plane-wave DFT in VASP, for perfect, free-standing cuts through the crystal, relaxed in r²SCAN, and scaled to each other method's lattice. The cover has one atom in each repeat of the bare film, or 7.1 per nm². It's perfectly ordered, so it changes the bands but scatters nothing. Its atoms lie 3.8 Å apart, in rows that are 3.8 Å apart and run at 0° to [011] and 45° to [001]. Sizes are nominal. The ballistic conductance counts the open channels at 300 K, and isn't a resistivity. It hasn't been checked against measurements."], "members": [{"member": "0.71 nm, of Co2HSi6", "r²SCAN": -0.64, "PBEsol": -0.6, "RPBE": -0.48}, {"member": "1.24 nm, of Co4HSi10", "r²SCAN": -0.67, "PBEsol": -0.62, "RPBE": -0.51}], "agreement": {"margin": 0.03, "all methods": {"on_each_member's_sign": {"agree": 2, "disagree": 0}, "on_each_pair's_order": {"agree": 0, "disagree": 0, "too_close_to_tell": 1}}, "PBEsol against r²SCAN": {"on_each_member's_sign": {"agree": 2, "disagree": 0}, "on_each_pair's_order": {"agree": 0, "disagree": 0, "too_close_to_tell": 1}, "mean_difference": 0.045, "mean_absolute_difference_as_percent_of_the_mean_size": 6.9, "mean_absolute_difference_in_changes_between_members_as_percent_of_their_mean_size": 33.3}, "RPBE against r²SCAN": {"on_each_member's_sign": {"agree": 2, "disagree": 0}, "on_each_pair's_order": {"agree": 0, "disagree": 0, "too_close_to_tell": 1}, "mean_difference": 0.16, "mean_absolute_difference_as_percent_of_the_mean_size": 24.4, "mean_absolute_difference_in_changes_between_members_as_percent_of_their_mean_size": 0.0}}}]}